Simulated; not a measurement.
{"series": "Ordered monolayers: R = octadecyl; bare RuAl(110); 5.32 molecules per nm²", "what_changes": "the head", "about": "These values are gathered from the members' own records, and the series may have further members that aren't given here. A pair of members is compared in the methods that have both. The methods disagree on it if two put it in opposite orders, each by more than any stated margin, and it's otherwise too close to tell if one is within that margin. Signs are counted likewise. A percentage is null where the mean size is within the margin. Agreement between methods doesn't show that they're right.", "quantities": [{"quantity": "the energy of the equation, per molecule, in eV", "methods_and_checks": ["Plane-wave PAW DFT in VASP 6.6.1, at 0 K with no vibrations. rev-vdW-DF2 relaxed the structures, and r²SCAN+rVV10, optB88-vdW and BEEF-vdW are single points on those. These calculations missed our marks against measured monolayers, as their changes of work function are off by 69 to 87%, mostly too negative, and their energies are unchecked. A second, harder search of 55 random layers found a packing over 0.1 eV lower for 3 of them, by up to 0.3 eV (16%). It moved their changes of work function, which depend strongly on the packing, by about 0.14 eV (12%) on average, and by up to 1.6 eV."], "members": [{"member": "R–COOH → RCOO* + ½ H₂", "rev-vdW-DF2": -2.83, "r²SCAN+rVV10": -2.93, "optB88-vdW": -3.6, "BEEF-vdW": -2.1}, {"member": "R–C≡CH → RCC* + ½ H₂", "rev-vdW-DF2": -3.53, "r²SCAN+rVV10": -3.72, "optB88-vdW": -4.0, "BEEF-vdW": -2.66}, {"member": "R–NH₂ → RNH₂*", "rev-vdW-DF2": -2.36, "r²SCAN+rVV10": -2.49, "optB88-vdW": -2.98, "BEEF-vdW": -1.6}, {"member": "R–OH → RO* + ½ H₂", "rev-vdW-DF2": -2.49, "r²SCAN+rVV10": -2.57, "optB88-vdW": -3.18, "BEEF-vdW": -1.7}, {"member": "R–SH → RS* + ½ H₂", "rev-vdW-DF2": -3.4, "r²SCAN+rVV10": -3.52, "optB88-vdW": -3.96, "BEEF-vdW": -2.54}], "agreement": {"margin": 0.1, "all methods": {"on_each_member's_sign": {"agree": 5, "disagree": 0}, "on_each_pair's_order": {"agree": 8, "disagree": 0, "too_close_to_tell": 2}}, "r²SCAN+rVV10 against rev-vdW-DF2": {"on_each_member's_sign": {"agree": 5, "disagree": 0}, "on_each_pair's_order": {"agree": 9, "disagree": 0, "too_close_to_tell": 1}, "mean_difference": -0.124, "mean_absolute_difference_as_percent_of_the_mean_size": 4.2, "mean_absolute_difference_in_changes_between_members_as_percent_of_their_mean_size": 7.7}, "optB88-vdW against rev-vdW-DF2": {"on_each_member's_sign": {"agree": 5, "disagree": 0}, "on_each_pair's_order": {"agree": 9, "disagree": 0, "too_close_to_tell": 1}, "mean_difference": -0.622, "mean_absolute_difference_as_percent_of_the_mean_size": 21.3, "mean_absolute_difference_in_changes_between_members_as_percent_of_their_mean_size": 22.5}, "BEEF-vdW against rev-vdW-DF2": {"on_each_member's_sign": {"agree": 5, "disagree": 0}, "on_each_pair's_order": {"agree": 9, "disagree": 0, "too_close_to_tell": 1}, "mean_difference": 0.802, "mean_absolute_difference_as_percent_of_the_mean_size": 27.4, "mean_absolute_difference_in_changes_between_members_as_percent_of_their_mean_size": 11.7}}}, {"quantity": "the change of work function, in eV", "methods_and_checks": ["Plane-wave PAW DFT in VASP 6.6.1, at 0 K with no vibrations. rev-vdW-DF2 relaxed the structures, and r²SCAN+rVV10, optB88-vdW and BEEF-vdW are single points on those. These calculations missed our marks against measured monolayers, as their changes of work function are off by 69 to 87%, mostly too negative, and their energies are unchecked. A second, harder search of 55 random layers found a packing over 0.1 eV lower for 3 of them, by up to 0.3 eV (16%). It moved their changes of work function, which depend strongly on the packing, by about 0.14 eV (12%) on average, and by up to 1.6 eV."], "members": [{"member": "R–COOH → RCOO* + ½ H₂", "rev-vdW-DF2": -1.6, "r²SCAN+rVV10": -1.65, "optB88-vdW": -1.55, "BEEF-vdW": -1.47}, {"member": "R–C≡CH → RCC* + ½ H₂", "rev-vdW-DF2": -1.23, "r²SCAN+rVV10": -1.27, "optB88-vdW": -1.18, "BEEF-vdW": -1.12}, {"member": "R–NH₂ → RNH₂*", "rev-vdW-DF2": -3.2, "r²SCAN+rVV10": -3.29, "optB88-vdW": -3.19, "BEEF-vdW": -3.05}, {"member": "R–OH → RO* + ½ H₂", "rev-vdW-DF2": -2.2, "r²SCAN+rVV10": -2.25, "optB88-vdW": -2.18, "BEEF-vdW": -2.12}, {"member": "R–SH → RS* + ½ H₂", "rev-vdW-DF2": -1.47, "r²SCAN+rVV10": -1.47, "optB88-vdW": -1.41, "BEEF-vdW": -1.33}], "agreement": {"margin": 0.3, "all methods": {"on_each_member's_sign": {"agree": 5, "disagree": 0}, "on_each_pair's_order": {"agree": 8, "disagree": 0, "too_close_to_tell": 2}}, "r²SCAN+rVV10 against rev-vdW-DF2": {"on_each_member's_sign": {"agree": 5, "disagree": 0}, "on_each_pair's_order": {"agree": 8, "disagree": 0, "too_close_to_tell": 2}, "mean_difference": -0.046, "mean_absolute_difference_as_percent_of_the_mean_size": 2.4, "mean_absolute_difference_in_changes_between_members_as_percent_of_their_mean_size": 4.1}, "optB88-vdW against rev-vdW-DF2": {"on_each_member's_sign": {"agree": 5, "disagree": 0}, "on_each_pair's_order": {"agree": 8, "disagree": 0, "too_close_to_tell": 2}, "mean_difference": 0.038, "mean_absolute_difference_as_percent_of_the_mean_size": 2.0, "mean_absolute_difference_in_changes_between_members_as_percent_of_their_mean_size": 2.8}, "BEEF-vdW against rev-vdW-DF2": {"on_each_member's_sign": {"agree": 5, "disagree": 0}, "on_each_pair's_order": {"agree": 8, "disagree": 0, "too_close_to_tell": 2}, "mean_difference": 0.122, "mean_absolute_difference_as_percent_of_the_mean_size": 6.3, "mean_absolute_difference_in_changes_between_members_as_percent_of_their_mean_size": 3.6}}}]}